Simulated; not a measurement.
{"formula": "Y3NiIn3Ga2", "space_group": "P-62m", "property": "orbital make-up of the electronic states", "method": {"name": "r²SCAN, with Löwdin's projections of the states", "program": "our DFT code", "known_error": "In our tests on 61 crystals, our DFT code and VASP agreed within 0.05 eV on a centre and 1 point on a share nine times in ten, but another choice of orbitals often changes a share by 10 to 60% of itself, and typically moves a centre by 0.1 eV, or by 0.3 for an early metal's d and 0.7 for a metal's p."}, "notes": ["Our DFT code projects the states on free atoms' orbitals, made orthogonal by Löwdin's method, and our own script averages over energy, so counts and shares are approximate.", "A shell's centre is the mean energy of the middle 80% of its filled states, over all its element's atoms, and its marks are the means around their 10% and 90% points. Its count includes its share of the bonds, so a formally empty shell has one too.", "Energies are from the Fermi level, and states are counted down to −12 eV, or −17 for Y 4d, In 5s, In 5p, Ga 4s and Ga 4p. A shell may have gaps between its marks, so its centre is a mean and needn't be a level. Weight in a distant band can pull a mark far out, and the centre too.", "Densities of states are of both spins, and are converged to about 5%, except beside narrow peaks and in dips. Those at the Fermi level are averaged over about 0.1 eV, so beside a steep edge they take in its tail.", "The rest of the states lies in shells that aren't named, such as most elements' outer s, or in no orbital, as between the atoms. Most metals' empty p shells aren't projected on, so their neighbours' counts and shares take in part of that weight.", "The d shell of Y is wide enough to take in part of the neighbours' states, so its weight in the filled states and at the Fermi level can be too high.", "These states are calculated without spin–orbit coupling, which would split In 5p."], "structure": {"cell": {"a": 7.196, "c": 4.316}, "sites": [["Y", "3f", 0.4057, 0, 0], ["Ni", "1a", 0, 0, 0], ["In", "3g", 0.7567, 0, 0.5], ["Ga", "2d", "1/3", "2/3", 0.5]], "relaxed_in": "r²SCAN", "starting_structure": "a guess, made by putting other elements into another crystal's structure, and relaxing or resizing it with learned potentials"}, "values": {"filled_shells": {"Y 4d": {"electrons_per_atom": 2.1, "centre_eV": -2.19, "lower_mark_eV": -6.3, "upper_mark_eV": -0.5}, "Ni 3d": {"electrons_per_atom": 8.9, "centre_eV": -1.86, "lower_mark_eV": -2.6, "upper_mark_eV": -1.2}, "In 5s": {"electrons_per_atom": 1.0, "centre_eV": -6.36, "lower_mark_eV": -8.8, "upper_mark_eV": -2.8}, "In 5p": {"electrons_per_atom": 2.3, "centre_eV": -3.12, "lower_mark_eV": -7.3, "upper_mark_eV": -0.9}, "Ga 4s": {"electrons_per_atom": 1.1, "centre_eV": -6.73, "lower_mark_eV": -8.7, "upper_mark_eV": -3.3}, "Ga 4p": {"electrons_per_atom": 2.4, "centre_eV": -2.42, "lower_mark_eV": -6.3, "upper_mark_eV": -0.8}}, "states_at_the_fermi_level_per_eV_per_atom": 0.28, "mean_states_per_eV_per_atom_in_ranges_from_the_fermi_level": {"−1.5 to 0 eV": 0.63, "−0.3 to 0 eV": 0.23, "0 to 0.3 eV": 0.28, "0 to 1.5 eV": 0.44}, "shares_at_the_fermi_level_percent": {"Y 4d": 58, "In 5p": 17, "Ga 4p": 9, "Ni 3d": 7, "In 5s": 2, "Ga 4s": 1, "the rest": 5}, "states_at_the_fermi_level_per_eV_per_atom_of_its_element": {"Y 4d": 0.48, "Ni 3d": 0.18, "In 5s": 0.017, "In 5p": 0.15, "Ga 4s": 0.012, "Ga 4p": 0.12}}, "ground_state": {"method": "r²SCAN", "program": "our DFT code", "energy_above_hull_meV_per_atom": 0, "magnetic_order": "none"}, "notes_on_the_results": {"notes": ["Within 1.5 eV of the Fermi level the density of states, per eV and atom and averaged over about 0.1 eV, is highest (1.19) at −1.15 eV. It stays above half of that from −2.53 to −0.78 eV, which reaches beyond those 1.5 eV. Within 1.5 eV of the Fermi level it is lowest (0.23) at −0.25 eV."]}, "run_times": {"this_property": ["Our DFT code, r²SCAN single point with density of states (9 atoms, 288 k-points, 1,815-point k-mesh for the density of states): 24 s on 16 vCPUs (AMD EPYC)."]}}